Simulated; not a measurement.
{"series": "Wet etching by water, helped by NH₃, with 3 further water molecules: B–OSi(OH)₃, with OH or F on the centre", "what_changes": "the number of F groups on the centre", "about": "These values are gathered from the members' own records, and the series may have further members that aren't given here. A pair of members is compared in the methods that have both. The methods disagree on it if two put it in opposite orders, each by more than any stated margin, and it's otherwise too close to tell if one is within that margin. Signs are counted likewise. A percentage is null where the mean size is within the margin. Agreement between methods doesn't show that they're right.", "quantities": [{"quantity": "the free-energy barrier at 25 °C, in kJ/mol, as the largest rise from the separate reactants, their complex or an intermediate", "methods_and_checks": ["Each cluster is a free molecule, whose name gives the bond that breaks after a dash, or as atoms 1 and 2 of its SMILES, and one step's rate isn't a film's etch rate. The functionals' values are def2-TZVPD single points by PySCF 2.15.1, in SMD water unless another continuum is named, on B3LYP-D4's structures, which a learned potential proposed, and with B3LYP-D4's vibrations. Any CCSD(T) is Psi4 1.11's DLPNO, with MP2's correction to the basis limit and ωB97M-V's solvation. The separate reactants are the cluster alone, and the etchant with its waters, each at 1 mol/L but for water, which is pure. Every method's barrier is along the path whose top is the lowest found by ωB97M-V, though it may start from a minimum beside that path, and every method's highest free energy is on that same path, which needn't be the lowest by the other methods. These calculations missed their check against measurements. ωB97M-V's barriers are 13 kJ/mol (17%) off on average for molecules in water, and order 49 of 53 clearly different pairs rightly, but its differences are about as far off as the measured ones are large. Against films' etch rates it's 27 kJ/mol (30%) off for Si, Ge and their compounds, and 44 (54%) too low for metals' oxides. It orders only 24 of 35 clear pairs of films rightly, and wrongly makes nitride faster than silica in dilute HF, and Ge slower than Si in H₂O₂.", "Water's own path also runs in such a bath, so a barrier above water's doesn't mean that this etchant slows the step."], "members": [{"member": "B(OH)₂–OSi(OH)₃", "note": "Associative.", "ωB97M-V": 40.8, "PBE0-D3(BJ)": 38.7, "r²SCAN-D4": 33.9, "LC-ωPBE-D3(BJ)": 43.3, "ωB97M-V in C-PCM": 46.5}, {"member": "B(OH)F–OSi(OH)₃", "note": "Associative.", "ωB97M-V": 54.1, "PBE0-D3(BJ)": 56.4, "r²SCAN-D4": 48.2, "LC-ωPBE-D3(BJ)": 59.2, "ωB97M-V in C-PCM": 58.0}, {"member": "BF₂–OSi(OH)₃", "note": "Associative. Its record lists a doubt.", "ωB97M-V": 82.7, "PBE0-D3(BJ)": 80.3, "r²SCAN-D4": 73.7, "LC-ωPBE-D3(BJ)": 87.1, "ωB97M-V in C-PCM": 82.0}], "agreement": {"margin": 4.0, "all methods": {"on_each_member's_sign": {"agree": 3, "disagree": 0}, "on_each_pair's_order": {"agree": 3, "disagree": 0}}, "PBE0-D3(BJ) against ωB97M-V": {"on_each_member's_sign": {"agree": 3, "disagree": 0}, "on_each_pair's_order": {"agree": 3, "disagree": 0}, "mean_difference": -0.733, "mean_absolute_difference_as_percent_of_the_mean_size": 3.8, "mean_absolute_difference_in_changes_between_members_as_percent_of_their_mean_size": 11.2}, "r²SCAN-D4 against ωB97M-V": {"on_each_member's_sign": {"agree": 3, "disagree": 0}, "on_each_pair's_order": {"agree": 3, "disagree": 0}, "mean_difference": -7.27, "mean_absolute_difference_as_percent_of_the_mean_size": 12.3, "mean_absolute_difference_in_changes_between_members_as_percent_of_their_mean_size": 7.4}, "LC-ωPBE-D3(BJ) against ωB97M-V": {"on_each_member's_sign": {"agree": 3, "disagree": 0}, "on_each_pair's_order": {"agree": 3, "disagree": 0}, "mean_difference": 4.0, "mean_absolute_difference_as_percent_of_the_mean_size": 6.8, "mean_absolute_difference_in_changes_between_members_as_percent_of_their_mean_size": 6.2}, "ωB97M-V in C-PCM against ωB97M-V": {"on_each_member's_sign": {"agree": 3, "disagree": 0}, "on_each_pair's_order": {"agree": 3, "disagree": 0}, "mean_difference": 2.97, "mean_absolute_difference_as_percent_of_the_mean_size": 5.8, "mean_absolute_difference_in_changes_between_members_as_percent_of_their_mean_size": 15.3}}}, {"quantity": "the path's highest free energy above the separate reactants at 25 °C, in kJ/mol", "methods_and_checks": ["Each cluster is a free molecule, whose name gives the bond that breaks after a dash, or as atoms 1 and 2 of its SMILES, and one step's rate isn't a film's etch rate. The functionals' values are def2-TZVPD single points by PySCF 2.15.1, in SMD water unless another continuum is named, on B3LYP-D4's structures, which a learned potential proposed, and with B3LYP-D4's vibrations. Any CCSD(T) is Psi4 1.11's DLPNO, with MP2's correction to the basis limit and ωB97M-V's solvation. The separate reactants are the cluster alone, and the etchant with its waters, each at 1 mol/L but for water, which is pure. Every method's barrier is along the path whose top is the lowest found by ωB97M-V, though it may start from a minimum beside that path, and every method's highest free energy is on that same path, which needn't be the lowest by the other methods. These calculations missed their check against measurements. ωB97M-V's barriers are 13 kJ/mol (17%) off on average for molecules in water, and order 49 of 53 clearly different pairs rightly, but its differences are about as far off as the measured ones are large. Against films' etch rates it's 27 kJ/mol (30%) off for Si, Ge and their compounds, and 44 (54%) too low for metals' oxides. It orders only 24 of 35 clear pairs of films rightly, and wrongly makes nitride faster than silica in dilute HF, and Ge slower than Si in H₂O₂.", "Water's own path also runs in such a bath, so a barrier above water's doesn't mean that this etchant slows the step."], "members": [{"member": "B(OH)₂–OSi(OH)₃", "ωB97M-V": 40.8, "PBE0-D3(BJ)": 38.7, "r²SCAN-D4": 32.2, "LC-ωPBE-D3(BJ)": 43.3, "ωB97M-V in C-PCM": 46.5}, {"member": "B(OH)F–OSi(OH)₃", "ωB97M-V": 23.8, "PBE0-D3(BJ)": 21.4, "r²SCAN-D4": 12.7, "LC-ωPBE-D3(BJ)": 23.9, "ωB97M-V in C-PCM": 30.6}, {"member": "BF₂–OSi(OH)₃", "ωB97M-V": 8.5, "PBE0-D3(BJ)": 3.2, "r²SCAN-D4": -2.5, "LC-ωPBE-D3(BJ)": 6.8, "ωB97M-V in C-PCM": 13.1}], "agreement": {"margin": 4.0, "all methods": {"on_each_member's_sign": {"agree": 2, "disagree": 0, "too_close_to_tell": 1}, "on_each_pair's_order": {"agree": 3, "disagree": 0}}, "PBE0-D3(BJ) against ωB97M-V": {"on_each_member's_sign": {"agree": 2, "disagree": 0, "too_close_to_tell": 1}, "on_each_pair's_order": {"agree": 3, "disagree": 0}, "mean_difference": -3.27, "mean_absolute_difference_as_percent_of_the_mean_size": 13.4, "mean_absolute_difference_in_changes_between_members_as_percent_of_their_mean_size": 9.9}, "r²SCAN-D4 against ωB97M-V": {"on_each_member's_sign": {"agree": 2, "disagree": 0, "too_close_to_tell": 1}, "on_each_pair's_order": {"agree": 3, "disagree": 0}, "mean_difference": -10.2, "mean_absolute_difference_as_percent_of_the_mean_size": 42.0, "mean_absolute_difference_in_changes_between_members_as_percent_of_their_mean_size": 7.7}, "LC-ωPBE-D3(BJ) against ωB97M-V": {"on_each_member's_sign": {"agree": 3, "disagree": 0}, "on_each_pair's_order": {"agree": 3, "disagree": 0}, "mean_difference": 0.3, "mean_absolute_difference_as_percent_of_the_mean_size": 5.9, "mean_absolute_difference_in_changes_between_members_as_percent_of_their_mean_size": 13.0}, "ωB97M-V in C-PCM against ωB97M-V": {"on_each_member's_sign": {"agree": 3, "disagree": 0}, "on_each_pair's_order": {"agree": 3, "disagree": 0}, "mean_difference": 5.7, "mean_absolute_difference_as_percent_of_the_mean_size": 23.4, "mean_absolute_difference_in_changes_between_members_as_percent_of_their_mean_size": 6.8}}}]}